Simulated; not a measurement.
{"reaction": "AlH(CH3)2 + AlH(CH3)2 → AlH2(CH3) + Al(CH3)3", "what": "Exchange of ligands in the gas: CH3 on Al changes places with H on the Al of AlH(CH3)2.", "about": "One reaction of two uncharged molecules in the gas. The first is a precursor for atomic layer or chemical vapour deposition, a fragment of one or the product of its earlier exchanges, and the other a co-reactant, etchant, by-product or radical that it may meet. Such reactions run where doses overlap, and are only analogues of those on a surface. The reaction was listed by rule, so the same pair may react faster in another way, and its molecules may never have been made. Each is taken as a monomer, though some, such as BH3 and many of Al's, dimerise. Formulas show which atoms are joined, and no multiple bonds.", "method": {"program": "PySCF 2.15.1, in Gaussian basis sets with density fitting. Elements beyond Kr have scalar-relativistic core potentials, and lighter ones no relativity.", "search": "The learned potential OrbMol-v2 searched each molecule's shapes, conformers and spins. It sought the path from random guesses with the bonds half made, and by drawing the free molecules together, and followed each saddle down on both sides. Isomers of one complex are taken to interconvert freely.", "structures": "The lowest few forms of each molecule and the lowest path's saddles were relaxed in ωB97X-D3(BJ), in def2-TZVP with def2-SVP on C and H. So were that path's intermediates, and the reactants' complex and the deepest one where the potential binds them by over 34 kJ/mol, in one whole spin. That functional also gave the harmonic vibrations (by finite differences), the dipoles, the Mayer bond orders and the Hirshfeld charges, whose free atoms are spherical, spin-restricted Hartree–Fock ones.", "energies": "Single points on those structures in def2-TZVPD, with no counterpoise correction. ωB97M-V is the main method, and each molecule has the spin that is lowest in it. Open shells are unrestricted, and so is a singlet saddle, pair's complex or molecule with a partly filled d shell, where ωB97X-D3(BJ) finds that lower. Those states were tested for stability only in that functional, from which the others start. The d⁰ molecules of Cr, Ru and Os were tested too, unless a doubt says otherwise, but are taken as open shells only where all four functionals prefer that by 8 kJ/mol or more, since exact exchange favours it. Other singlet molecules are restricted and untested. r²SCAN has no exact exchange, and usually puts barriers too low. Spin–orbit coupling is left out, but for the levels of free O, OH and halogen atoms, which are from separate first-order PBE0 runs in our DFT code.", "CCSD(T)": "On restricted Hartree–Fock orbitals with a frozen core, in def2-TZVPP, plus MP2's change on going to def2-QZVPP. It isn't extrapolated to a complete basis. Transition metals' outer s and p shells, and the d shells of Ga to Br and In to I, are correlated in these valence bases with no counterpoise correction, which overbinds their saddles and complexes (by up to 26 kJ/mol, or 39%, in a few tests in MP2).", "thermal_terms": "Ideal gases at 1 bar, of rigid rotors with unscaled harmonic vibrations, each in one conformer. The entropy of modes under about 100 cm⁻¹ is damped by Grimme's formula. All the methods share these terms.", "rates": "Transition-state theory from the free reactants over each saddle, with Eckart's tunnelling. That is in series with their meeting, as hard spheres 5 Å across, and with the products' parting, by detailed balance with such a meeting (or for a single product, with its falling apart at kT/h). They're forward rates, in the limit of high pressure, with any complex in a steady state. An error of 10 kJ/mol changes one eightfold at 300 °C. The shared entropies' error can be tenfold too, and isn't in the spread."}, "known_errors": ["Against measurements on small molecules, ωB97M-V missed three of our five marks. Its reaction enthalpies are off by 7 kJ/mol on average (8%) in 27 cases with no transition metal, which passed, and by 20 (24%) in 14 with one, which missed. Its 16 rates of abstraction are off threefold on average, which passed. Its 12 other rates are off twentyfold, and their changes between like cases by 106%, which missed. The worst are its only two of transition metals: Ti(NMe2)4 with NH3 is ten million times too slow, for no known reason, and Fe(CO)4 with H2, which changes spin, 20,000 times too fast. Its 20 activation energies are off by 7 kJ/mol (42%), which missed. In that order CCSD(T), which lacks that Ti case, is off by 6%, 16%, elevenfold, eightfold and 21%. Four more cases have no calculated rate. Nearly all the rates are of silanes and germanes, and none is of Mo, W, Ru, Rh or Ir, nor of an exchange between centres, a silylation, an addition to an oxo or a transfer of O.", "In 47 random cases with a rate, most of them small, a separate search from other random starts gave one over ten times higher in 1 (2%), by 300,000 times, and over ten times lower in 2.", "DFT refines only the potential's lowest saddle for a stage, unless that fails. "], "molecules": {"AlH(CH3)2": {"spin": "singlet", "reacting_bonds": ["Al–C 1.95 Å, order 1.06", "Al–H 1.59 Å, order 0.94"], "charges_e": ["Al +0.55"], "dipole_D": 0.75, "symmetry_number": 2}, "AlH2(CH3)": {"spin": "singlet", "reacting_bonds": ["Al–H 1.59 Å, order 0.95"], "charges_e": ["Al +0.52"], "dipole_D": 0.82, "symmetry_number": 2}, "Al(CH3)3": {"spin": "singlet", "reacting_bonds": ["Al–C 1.96 Å, order 1.05"], "dipole_D": 0.01, "symmetry_number": 6}}, "reaction_enthalpy_at_298_K_kJ_mol": {"ωB97M-V": 0.5, "PW6B95-D3(BJ)": 0.7, "PBE0-D3(BJ)": 0.7, "r²SCAN-D4": 0.8, "CCSD(T)": 0.1, "range": "0.7 kJ/mol, of values near zero", "signs": "too near zero to tell"}, "of_which_zero_point_kJ_mol": -0.7, "reaction_entropy_at_298_K_J_mol_K": -11.2, "ωB97M-V_reaction_free_energy_at_1_bar_kJ_mol": {"100 °C": 4.7, "200 °C": 5.8, "300 °C": 7.0, "400 °C": 8.1}, "paths": [{"whole_spin": "singlet", "tries": 64, "path": "The lowest found. A lower one may exist.", "stages": [{"no_barrier": "On the potential the free reactants can fall together into the products' complex with no barrier. ωB97X-D3(BJ) single points at 22 places on that approach, from +3 to -148 kJ/mol over those molecules in their lowest spins, show none over 4 kJ/mol, though one between two of them wouldn't show, and that functional and basis tend to bind more than ωB97M-V does."}], "lowest_complexes_found": [{"what": "the reactants' complex", "enthalpy_over_the_free_reactants_at_298_K_kJ_mol": {"ωB97M-V": -139.2, "PW6B95-D3(BJ)": -149.9, "PBE0-D3(BJ)": -152.8, "r²SCAN-D4": -154.0, "range": "14.8 kJ/mol, 10% of their mean size", "signs": "agree"}, "entropy_at_298_K_J_mol_K": -193.0, "parting": ["Al–C 1.95 Å, order 1.11", "Al–H 1.74 Å, order 0.47"], "forming": ["Al–H 1.74 Å, order 0.47", "Al–C 3.87 Å, order 0.00"], "other_bonds_between_the_two": ["Al–Al 2.59 Å, order 0.30", "H–Al 1.74 Å, order 0.47"], "charge_on_the_first_reactants_atoms_e": 0.0}]}], "rates": {"no_saddle": "The methods enter only by the reaction's free energy, so their agreement says nothing of the rate's error.", "°C": [100, 200, 300, 400], "log10_rate_constant_cm3_per_molecule_and_s": {"ωB97M-V": [-10.2, -10.1, -10.1, -10.0], "PW6B95-D3(BJ)": [-10.2, -10.2, -10.1, -10.1], "PBE0-D3(BJ)": [-10.2, -10.1, -10.1, -10.1], "r²SCAN-D4": [-10.2, -10.2, -10.1, -10.1], "CCSD(T)": [-10.2, -10.1, -10.1, -10.0], "range": [0.0, 0.1, 0.0, 0.1]}, "ωB97M-V_log10_chance_per_collision": [-0.5, -0.5, -0.5, -0.5], "ωB97M-V_limited_at_300_°C_by": "the products' parting, so this is only a ceiling, and the need to line up can make the real rate far lower"}, "doubts": ["Some of these results are doubtful; see the notes after them."], "notes_on_the_results": {"doubts": ["At 100 °C and 1 bar a complex's free energy in ωB97M-V is 67 kJ/mol under both the free reactants' and the products'. So once collisions have cooled it the pair can be held there, and the products may come far more slowly than this rate, which counts only free reactants."]}, "run_times": ["search over shapes, conformers and spins, with the learned potential OrbMol-v2, 3 runs (7 to 13 atoms): 15 to 26 s each on 4 vCPUs (AMD EPYC).", "ωB97X-D3(BJ) relaxations and vibrations, and single points in four functionals, in PySCF, 3 runs (7 to 13 atoms): 45 to 320 s each on 4 vCPUs (AMD EPYC).", "search for a reaction's path, with the learned potential OrbMol-v2 (20 atoms): 412 s on 16 vCPUs (Intel Xeon).", "ωB97X-D3(BJ) single points along a path, in PySCF (20 atoms): 142 s on 8 vCPUs (AMD EPYC).", "ωB97X-D3(BJ) relaxation of a complex, its vibrations, and single points in four functionals, in PySCF (20 atoms): 665 s on 8 vCPUs (Intel Xeon).", "CCSD(T) in a triple-zeta basis, and MP2 in that and a quadruple-zeta one, in PySCF, 2 runs (7 to 10 atoms): 32 to 158 s each on 4 vCPUs (AMD EPYC).", "CCSD(T) in a triple-zeta basis, and MP2 in that and a quadruple-zeta one, in PySCF (13 atoms): 398 s on 8 vCPUs (AMD EPYC)."]}